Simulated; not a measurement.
{"material": "P6₃/mmc Pr(0001) on P-3m1 La₂O₃(0001)", "family": "metals on semiconductors and insulators", "design": {"substrate": "La2O3", "film": "Pr", "fit": 1}, "method": "One abrupt interface between two stoichiometric slabs in vacuum, at 0 K, with the film strained to the substrate. Indices are on the axes of each space group's standard setting. Each crystal was relaxed beforehand in r²SCAN+rVV10 in VASP. The learned potential PET-MAD ranked its faces and endings, and with D3 chose the arrangement, and but for magnetic metals and some other magnets set the film's thinning and inner displacements and each slab's far face, which DFT holds as they are. r²SCAN+rVV10 in our DFT code (PAW, 480 eV, dipole correction) relaxed up to 6 Å on each side of the interface, and the same atoms of each slab alone, for up to three pairs of endings. The values are those of the pair with the highest work of separation less the cost of its two cuts, which is the potential's less what the bare slabs gain in DFT. Band edges are those of the unstrained bulk crystals in HSE06, plus any spin–orbit shift from r²SCAN in VASP, lined up by the atoms' potentials in each slab's middle, and followed to the interface along any field there.", "check_against_measurements": {"summary": "The barriers were compared with published measurements on 249 pairs, whatever face was measured and with a pair's two barriers related by its measured gap, and were 0.45 eV off for electrons and 0.53 for holes (root mean square), with the largest misses on wide gaps. Their differences between two substrates under one metal beat predicting none, though for electrons only narrowly without the gaps of over 5 eV, but those between two metals on one substrate didn't: they were 0.44 eV off against 0.38, though 70% of those measured at 0.2 eV or more had the right sign. The works were compared with those of 62 pairs, mostly from liquid drops on ceramics or glass and then raised by 28% (the median by which the solid metals' calculated surface energies exceed their liquids' measured surface tensions), and were 0.76 J/m² too high on average, most of all on nitrides, SiC and diamond, and their differences were worse than predicting none (1.04 against 0.54 J/m²). The dipole is unchecked. Where two metals' barriers were calculated to differ by 0.65 eV or more, the measured difference was typically a third of that, so a ranking of metals is the calculation's, and may not hold in real contacts. The 25 electron barriers that were calculated at 0.6 eV or less, with 1.5 eV or more for holes, were 0.5 eV too low on average. About a fifth of the library was added after this comparison: most of its magnets, ordered alloys and semimetals, every crystal of over 24 atoms, and those with Pr, Nd or a noble gas. Eleven electron barriers with those metals, seven of them Cr's, were then 0.77 eV off, or 0.43 without Cr on BN, which was 2.2 eV too low. Three more were stopped unfinished.", "properties": {"electron barrier": {"bar": "missed, with an error in a change of substrate of 0.63 eV, against a bar of 0.40 and 1.31 for predicting no change", "least_change_taken_as_resolved": "0.65 eV"}, "hole barrier": {"bar": "missed, with an error in a change of substrate of 0.80 eV, against a bar of 0.40 and 1.71 for predicting no change", "least_change_taken_as_resolved": "0.8 eV"}}, "failed": {"a barrier's change between two metals on one substrate": "an error of 0.44 eV, against a bar of 0.40 and 0.38 for predicting no change", "work of separation": "an error in a change of 1.04 J/m², against a bar of 0.45 and 0.54 for predicting no change"}}, "known_limit": "Against measurements of liquid metals on crystals with a gap, this method's works of separation did worse than predicting no change. They are those of ideal, clean faces, and can be many times the measured ones, above all on diamond, SiC and nitrides.", "warnings": ["The 4f electrons of Pr are held in the core, as for a trivalent atom, by pslibrary's PAW files with an added f projector that was set by agreement with VASP.", "Nothing tests how far the two crystals would react in time, or whether this interface could be grown. Other faces, endings or oxygen contents can give very different values."], "caution": "Some of these results are doubtful; see the notes after them.", "substrate": {"formula": "La2O3", "space_group": "P-3m1", "lattice_lengths_A": [3.924, 3.924, 6.077], "face": "(0001)", "cells_in_the_ending": 1, "outer_planes_before_relaxing": "O, La at 0.7 Å, O at 2.1 Å", "on_the_relaxed_bare_face": "each element's outermost atom lies at a depth of 0.0 Å for O and 0.6 Å for La", "hse06_gap_eV": 5.27, "r2scan_rvv10_gap_without_spin_orbit_coupling_eV": 4.18, "spin_orbit_coupling_included": true, "bare_ionisation_energy_eV": 6.37, "bare_electron_affinity_eV": 1.09}, "film": {"formula": "Pr", "space_group": "P6_3/mmc", "lattice_lengths_A": [3.727, 3.727, 11.948], "face": "(0001)", "cells_in_the_ending": 1, "outer_planes_before_relaxing": "Pr, Pr at 3.0 Å", "note": "The lattice lengths are the unstrained crystal's, and the bare levels the strained film's.", "bare_work_function_eV": 3.32}, "fit": "13 cells of Pr(0001) on 12 of La₂O₃(0001), with [2-750] along [1-100], in 160.0 Å² and 232 atoms; the film is strained by +1.1% and +1.1% in the plane and −1.5% along its normal", "values": {"electron_barrier_eV": 0.93, "hole_barrier_eV": 4.35, "work_of_separation_J_per_m2": 1.17, "shortest_distance_across_A": 2.37, "interface_dipole_eV": 1.31}, "standard_errors": {}, "definitions": {"electron_barrier_eV": "The substrate's conduction edge less the Fermi level.", "hole_barrier_eV": "The Fermi level less the substrate's valence edge.", "work_of_separation_J_per_m2": "The energy to part the interface into two relaxed slabs, with the film still strained.", "shortest_distance_across_A": "The shortest distance between an atom of the substrate and one of the film.", "interface_dipole_eV": "How far joining raises the film's levels against the substrate's, from where a common vacuum level puts them."}, "search": ["the learned potential PET-MAD, with D3's dispersion, relaxed 32 placings, and has a work of separation of 1.52 J/m² for this one", "La₂O₃ ends, before relaxing and in one cell of its face, in O, La at 0.7 Å, O at 2.1 Å", "Pr ends, before relaxing and in one cell of its face, in Pr, Pr at 3.0 Å", "the potential has no spin, and was given La in place of Pr"], "other_endings": [], "bonding": "shortest distance across 2.37 Å (Pr–O, the film's atom first); contacts within 1.17 times their covalent radii and 0.7 Å of both atoms' shortest: Pr–O 9.4 per nm² at 2.37–3.00 Å, Pr–La 1.9 per nm² at 3.59–3.60 Å", "structure": {"cell_A": [[0.0, 13.593, 0.0], [-11.772, -6.797, 0.0], [0.0, 0.0, 40.96]], "symbols": "O La O La O O La O La O O La O La O O La O La O O La O La O O La O La O O La O La O O La O La O O La O La O O La O La O O La O La O O La O La O O La O La O O La O La O O La O La O O La O La O O La O La O O La O La O O La O La O O La O La O O La O La O O La O La O O La O La O O La O La O O La O La O O La O La O O La O La O O La O La O O La O La O O La O La O O La O La O O La O La O O La O La O O La O La O O La O La O O La O La O Pr Pr Pr Pr Pr Pr Pr Pr Pr Pr Pr Pr Pr Pr Pr Pr Pr Pr Pr Pr Pr Pr Pr Pr Pr Pr Pr Pr Pr Pr Pr Pr Pr Pr Pr Pr Pr Pr Pr Pr Pr Pr Pr Pr Pr Pr Pr Pr Pr Pr Pr Pr", "substrate_atoms": 180, "positions_from_the_learned_potential_A": [[-9.81, -1.14, 6.64], [-7.85, -2.27, 7.27], [-9.81, -3.39, 8.8], [-9.81, -1.13, 10.3], [-7.85, -2.26, 10.97], [-9.81, -1.13, 12.74], [-7.85, -2.27, 13.4], [-9.81, -3.4, 14.89], [-9.81, -1.13, 16.38], [-7.85, -2.27, 17.03], [-9.81, -1.14, 18.86], [-7.84, -2.26, 19.44], [-9.82, -3.42, 21.1], [-9.81, -1.16, 22.42], [-7.82, -2.24, 23.22], [-5.89, -1.14, 6.64], [-3.93, 11.32, 7.27], [-5.88, -3.39, 8.8], [-5.89, -1.13, 10.3], [-3.92, 11.33, 10.97], [-5.89, -1.13, 12.74], [-3.92, -2.27, 13.4], [-5.89, -3.4, 14.89], [-5.89, -1.13, 16.38], [-3.92, -2.27, 17.03], [-5.88, -1.13, 18.86], [-3.92, -2.26, 19.43], [-5.87, -3.39, 21.07], [-5.87, -1.13, 22.42], [-3.91, 11.31, 23.28], [-7.85, 2.26, 6.64], [-5.89, 1.13, 7.27], [-7.85, 0.01, 8.8], [-7.85, 2.26, 10.3], [-5.88, 1.13, 10.97], [-7.85, 2.27, 12.74], [-5.89, 1.13, 13.4], [-7.85, 0.0, 14.89], [-7.85, 2.27, 16.38], [-5.89, 1.13, 17.03], [-7.86, 2.27, 18.86], [-5.9, 1.14, 19.44], [-7.84, 0.0, 21.04], [-7.87, 2.27, 22.42], [-5.93, 1.14, 23.22], [-9.81, 5.66, 6.64], [-7.85, 4.53, 7.27], [-9.81, 3.4, 8.8], [-9.81, 5.66, 10.3], [-7.85, 4.53, 10.97], [-9.81, 5.66, 12.74], [-7.85, 4.53, 13.4], [-9.81, 3.4, 14.89], [-9.81, 5.66, 16.38], [-7.85, 4.53, 17.03], [-9.81, 5.66, 18.86], [-7.85, 4.54, 19.44], [-9.83, 3.41, 21.11], [-9.81, 5.67, 22.46], [-7.84, 4.55, 23.28], [-3.93, 2.26, 6.64], [-1.96, 1.13, 7.27], [-3.92, 0.01, 8.8], [-3.93, 2.26, 10.3], [-1.96, 1.13, 10.97], [-3.92, 2.27, 12.74], [-1.96, 1.13, 13.4], [-3.92, 0.0, 14.89], [-3.92, 2.27, 16.38], [-1.96, 1.13, 17.03], [-3.93, 2.26, 18.86], [-1.96, 1.13, 19.44], [-3.89, 0.01, 21.11], [-3.92, 2.25, 22.47], [-1.89, 1.07, 23.41], [-5.89, 5.66, 6.64], [-3.93, 4.53, 7.27], [-5.88, 3.4, 8.8], [-5.89, 5.66, 10.3], [-3.92, 4.53, 10.97], [-5.89, 5.66, 12.74], [-3.92, 4.53, 13.4], [-5.89, 3.4, 14.89], [-5.89, 5.66, 16.38], [-3.92, 4.53, 17.03], [-5.89, 5.67, 18.86], [-3.93, 4.53, 19.44], [-5.89, 3.41, 21.08], [-5.89, 5.67, 22.41], [-3.96, 4.54, 23.23], [-7.85, 9.06, 6.64], [-5.89, 7.92, 7.27], [-7.85, 6.8, 8.8], [-7.85, 9.06, 10.3], [-5.88, 7.93, 10.97], [-7.85, 9.06, 12.74], [-5.89, 7.93, 13.4], [-7.85, 6.8, 14.89], [-7.85, 9.06, 16.38], [-5.89, 7.93, 17.03], [-7.85, -4.53, 18.86], [-5.88, 7.94, 19.44], [-7.88, 6.82, 21.1], [-7.86, -4.53, 22.46], [-5.86, 7.95, 23.22], [-0.0, 2.26, 6.64], [-9.81, 7.92, 7.27], [-11.77, -6.79, 8.8], [-0.0, 2.26, 10.3], [-9.81, 7.93, 10.97], [-0.0, 2.27, 12.74], [-9.81, -5.66, 13.4], [0.0, 0.0, 14.89], [-0.0, 2.27, 16.38], [-9.81, -5.66, 17.03], [-0.0, 2.26, 18.86], [-9.81, 7.93, 19.44], [-11.77, 6.8, 21.09], [-0.01, 2.26, 22.46], [-9.89, -5.69, 23.39], [-1.96, 5.66, 6.64], [-0.0, 4.53, 7.27], [-1.96, 3.4, 8.8], [-1.96, 5.66, 10.3], [-11.77, -2.26, 10.97], [-1.96, 5.66, 12.74], [-0.0, 4.53, 13.4], [-1.96, 3.4, 14.89], [-1.96, 5.66, 16.38], [-0.0, 4.53, 17.03], [-1.96, 5.65, 18.87], [-11.77, -2.27, 19.44], [-1.96, 3.36, 21.11], [-1.97, 5.65, 22.42], [-0.01, 4.53, 23.29], [-3.93, 9.06, 6.64], [-1.96, 7.92, 7.27], [-3.92, 6.8, 8.8], [-3.93, 9.06, 10.3], [-1.96, 7.93, 10.97], [-3.92, 9.06, 12.74], [-1.96, 7.93, 13.4], [-3.92, 6.8, 14.89], [-3.92, 9.06, 16.38], [-1.96, 7.93, 17.03], [-3.91, 9.07, 18.86], [-1.95, 7.92, 19.44], [-3.92, 6.79, 21.06], [-3.91, 9.06, 22.41], [-1.95, 7.89, 23.23], [-0.0, 9.06, 6.64], [-9.81, 1.13, 7.27], [-11.77, 0.01, 8.8], [-0.0, 9.06, 10.3], [-9.81, 1.13, 10.97], [-0.0, 9.06, 12.74], [-9.81, 1.13, 13.4], [-0.0, 6.8, 14.89], [-0.0, 9.06, 16.38], [-9.81, 1.13, 17.03], [-11.77, 2.26, 18.86], [-9.82, 1.12, 19.44], [-11.77, -0.01, 21.07], [-11.76, 2.27, 22.47], [-9.79, 1.09, 23.22], [-1.96, 12.46, 6.64], [-0.0, 11.32, 7.27], [-1.96, 10.2, 8.8], [-1.96, 12.46, 10.3], [-11.77, 4.53, 10.97], [-1.96, 12.46, 12.74], [-0.0, 11.33, 13.4], [-1.96, 10.2, 14.89], [-1.96, 12.46, 16.38], [-0.0, 11.33, 17.03], [-1.96, 12.46, 18.86], [-0.0, 11.32, 19.44], [-1.92, 10.21, 21.11], [-1.96, 12.45, 22.46], [-11.76, 4.62, 23.4], [-1.14, 9.33, 34.32], [-2.62, 10.9, 31.57], [-3.29, 8.92, 28.43], [-3.82, 11.36, 25.63], [-3.85, 6.71, 34.32], [-5.34, 8.28, 31.57], [-6.06, 6.23, 28.44], [-5.8, 7.93, 25.58], [-0.23, 5.67, 34.32], [-1.72, 7.24, 31.57], [-2.28, 5.15, 28.47], [-2.01, 7.85, 25.59], [-6.57, 4.1, 34.32], [-8.06, 5.67, 31.57], [-8.82, 3.31, 28.48], [-7.93, 4.59, 25.62], [-2.95, 3.05, 34.32], [-4.43, 4.62, 31.57], [-5.03, 2.63, 28.46], [-3.96, 4.61, 25.59], [-11.1, -4.79, 34.32], [-0.81, 3.58, 31.57], [-1.0, 1.73, 28.49], [-0.01, 4.41, 25.63], [-9.29, 1.48, 34.32], [-10.77, 3.05, 31.57], [-11.49, 1.09, 28.43], [-11.7, 3.85, 25.81], [-5.66, 0.44, 34.32], [-7.15, 2.01, 31.57], [-7.84, -0.02, 28.61], [-6.0, 1.22, 25.59], [-2.04, -0.61, 34.32], [-3.53, 0.96, 31.57], [-4.46, -0.81, 28.5], [-2.59, 1.41, 25.83], [-10.19, 5.14, 34.32], [-11.68, 6.71, 31.57], [-1.0, 11.76, 28.51], [-11.77, 6.79, 25.26], [-8.38, -2.18, 34.32], [-9.87, -0.61, 31.57], [-10.21, -2.54, 28.49], [-9.83, 0.97, 25.59], [-4.76, 10.37, 34.32], [-6.24, -1.65, 31.57], [-6.89, -3.72, 28.39], [-7.7, -2.22, 25.59], [-7.48, 7.76, 34.32], [-8.96, -4.27, 31.57], [-9.66, 6.81, 28.5], [-9.26, -5.29, 25.82]], "relaxed_positions_A": [[-9.81, -1.14, 6.64], [-7.85, -2.27, 7.27], [-9.81, -3.39, 8.8], [-9.81, -1.13, 10.3], [-7.85, -2.26, 10.97], [-9.81, -1.13, 12.74], [-7.85, -2.27, 13.4], [-9.81, -3.4, 14.89], [-9.81, -1.13, 16.38], [-7.85, -2.27, 17.03], [-9.81, -1.15, 18.82], [-7.82, -2.25, 19.48], [-9.84, -3.45, 21.04], [-9.81, -1.19, 22.44], [-7.76, -2.26, 23.06], [-5.89, -1.14, 6.64], [-3.93, 11.32, 7.27], [-5.88, -3.39, 8.8], [-5.89, -1.13, 10.3], [-3.92, 11.33, 10.97], [-5.89, -1.13, 12.74], [-3.92, -2.27, 13.4], [-5.89, -3.4, 14.89], [-5.89, -1.13, 16.38], [-3.92, -2.27, 17.03], [-5.87, -1.12, 18.81], [-3.92, -2.27, 19.48], [-5.82, -3.4, 20.95], [-5.84, -1.1, 22.45], [-3.91, 11.29, 23.23], [-7.85, 2.26, 6.64], [-5.89, 1.13, 7.27], [-7.85, 0.01, 8.8], [-7.85, 2.26, 10.3], [-5.88, 1.13, 10.97], [-7.85, 2.27, 12.74], [-5.89, 1.13, 13.4], [-7.85, 0.0, 14.89], [-7.85, 2.27, 16.38], [-5.89, 1.13, 17.03], [-7.87, 2.27, 18.81], [-5.91, 1.14, 19.48], [-7.84, -0.0, 20.9], [-7.89, 2.3, 22.45], [-5.93, 1.2, 23.05], [-9.81, 5.66, 6.64], [-7.85, 4.53, 7.27], [-9.81, 3.4, 8.8], [-9.81, 5.66, 10.3], [-7.85, 4.53, 10.97], [-9.81, 5.66, 12.74], [-7.85, 4.53, 13.4], [-9.81, 3.4, 14.89], [-9.81, 5.66, 16.38], [-7.85, 4.53, 17.03], [-9.81, 5.67, 18.81], [-7.85, 4.54, 19.48], [-9.83, 3.45, 21.03], [-9.82, 5.66, 22.51], [-7.82, 4.57, 23.23], [-3.93, 2.26, 6.64], [-1.96, 1.13, 7.27], [-3.92, 0.01, 8.8], [-3.93, 2.26, 10.3], [-1.96, 1.13, 10.97], [-3.92, 2.27, 12.74], [-1.96, 1.13, 13.4], [-3.92, 0.0, 14.89], [-3.92, 2.27, 16.38], [-1.96, 1.13, 17.03], [-3.93, 2.26, 18.83], [-1.96, 1.13, 19.48], [-3.87, -0.01, 21.03], [-3.93, 2.24, 22.43], [-1.92, 1.14, 23.32], [-5.89, 5.66, 6.64], [-3.93, 4.53, 7.27], [-5.88, 3.4, 8.8], [-5.89, 5.66, 10.3], [-3.92, 4.53, 10.97], [-5.89, 5.66, 12.74], [-3.92, 4.53, 13.4], [-5.89, 3.4, 14.89], [-5.89, 5.66, 16.38], [-3.92, 4.53, 17.03], [-5.89, 5.68, 18.81], [-3.95, 4.53, 19.47], [-5.92, 3.46, 20.95], [-5.91, 5.71, 22.44], [-3.99, 4.49, 23.16], [-7.85, 9.06, 6.64], [-5.89, 7.92, 7.27], [-7.85, 6.8, 8.8], [-7.85, 9.06, 10.3], [-5.88, 7.93, 10.97], [-7.85, 9.06, 12.74], [-5.89, 7.93, 13.4], [-7.85, 6.8, 14.89], [-7.85, 9.06, 16.38], [-5.89, 7.93, 17.03], [-7.85, -4.52, 18.83], [-5.88, 7.95, 19.47], [-7.86, 6.8, 21.02], [-7.87, -4.52, 22.43], [-5.88, 8.01, 23.17], [-0.0, 2.26, 6.64], [-9.81, 7.92, 7.27], [-11.77, -6.79, 8.8], [-0.0, 2.26, 10.3], [-9.81, 7.93, 10.97], [0.0, 2.27, 12.74], [-9.81, -5.66, 13.4], [0.0, 0.0, 14.89], [0.0, 2.27, 16.38], [-9.81, -5.66, 17.03], [-0.0, 2.26, 18.81], [-9.82, 7.93, 19.48], [-11.77, 6.8, 21.02], [0.01, 2.25, 22.52], [-9.83, -5.7, 23.32], [-1.96, 5.66, 6.64], [-0.0, 4.53, 7.27], [-1.96, 3.4, 8.8], [-1.96, 5.66, 10.3], [-11.77, -2.26, 10.97], [-1.96, 5.66, 12.74], [0.0, 4.53, 13.4], [-1.96, 3.4, 14.89], [-1.96, 5.66, 16.38], [0.0, 4.53, 17.03], [-1.98, 5.65, 18.81], [-11.78, -2.27, 19.48], [-1.96, 3.38, 21.02], [-1.99, 5.63, 22.44], [-0.05, 4.54, 23.23], [-3.93, 9.06, 6.64], [-1.96, 7.92, 7.27], [-3.92, 6.8, 8.8], [-3.93, 9.06, 10.3], [-1.96, 7.93, 10.97], [-3.92, 9.06, 12.74], [-1.96, 7.93, 13.4], [-3.92, 6.8, 14.89], [-3.92, 9.06, 16.38], [-1.96, 7.93, 17.03], [-3.91, 9.06, 18.81], [-1.95, 7.91, 19.47], [-3.92, 6.8, 21.0], [-3.88, 9.06, 22.44], [-1.89, 7.89, 23.17], [-0.0, 9.06, 6.64], [-9.81, 1.13, 7.27], [-11.77, 0.01, 8.8], [-0.0, 9.06, 10.3], [-9.81, 1.13, 10.97], [0.0, 9.06, 12.74], [-9.81, 1.13, 13.4], [0.0, 6.8, 14.89], [0.0, 9.06, 16.38], [-9.81, 1.13, 17.03], [-11.76, 2.26, 18.83], [-9.8, 1.1, 19.48], [-11.81, -0.06, 20.95], [-11.75, 2.27, 22.43], [-9.84, 1.05, 23.05], [-1.96, 12.46, 6.64], [-0.0, 11.32, 7.27], [-1.96, 10.2, 8.8], [-1.96, 12.46, 10.3], [-11.77, 4.53, 10.97], [-1.96, 12.46, 12.74], [0.0, 11.33, 13.4], [-1.96, 10.2, 14.89], [-1.96, 12.46, 16.38], [0.0, 11.33, 17.03], [-1.96, 12.46, 18.81], [0.0, 11.33, 19.48], [-1.95, 10.2, 21.02], [-1.95, 12.47, 22.52], [-11.79, 4.56, 23.32], [-1.19, 9.37, 34.45], [-2.67, 10.94, 31.69], [-3.31, 8.9, 28.68], [-3.79, 11.4, 25.64], [-3.9, 6.75, 34.45], [-5.39, 8.32, 31.69], [-6.02, 6.24, 28.69], [-5.73, 7.96, 25.53], [-0.28, 5.71, 34.45], [-1.77, 7.28, 31.69], [-2.35, 5.21, 28.68], [-2.02, 7.78, 25.54], [-6.62, 4.14, 34.45], [-8.11, 5.71, 31.69], [-8.85, 3.38, 28.75], [-7.96, 4.61, 25.63], [-3.0, 3.09, 34.45], [-4.48, 4.66, 31.69], [-5.15, 2.67, 28.61], [-4.04, 4.65, 25.54], [-11.15, -4.75, 34.45], [-0.86, 3.62, 31.69], [-1.19, 1.68, 28.64], [0.0, 4.41, 25.63], [-9.34, 1.52, 34.45], [-10.82, 3.09, 31.69], [-11.47, 0.93, 28.59], [-11.65, 3.75, 25.65], [-5.72, 0.48, 34.45], [-7.2, 2.05, 31.69], [-7.82, -0.01, 28.69], [-6.03, 1.12, 25.51], [-2.09, -0.57, 34.45], [-3.58, 1.0, 31.69], [-4.36, -0.8, 28.75], [-2.69, 1.43, 25.66], [-10.24, 5.18, 34.45], [-11.73, 6.75, 31.69], [-0.82, 11.65, 28.65], [-11.78, 6.79, 25.32], [-8.43, -2.14, 34.45], [-9.92, -0.57, 31.69], [-10.23, -2.62, 28.74], [-9.71, 1.01, 25.5], [-4.81, 10.41, 34.45], [-6.3, -1.61, 31.69], [-6.81, -3.64, 28.61], [-7.79, -2.13, 25.51], [-7.53, 7.8, 34.45], [-9.01, -4.23, 31.69], [-9.65, 7.0, 28.63], [-9.21, -5.17, 25.65]], "largest_force_eV_per_A": 0.047}, "notes_on_the_results": {"warnings": ["The joined cell has rearranged, moving an atom of Pr in Pr by 1.6 Å, and another search could end elsewhere.", "In the joined cell, through much of the slab of Pr, some distances between neighbours have changed by about 0.3 Å beyond any strain, so it may no longer have the structure that is named."]}, "run_times": ["structure search with the learned potential PET-MAD and D3 (232 atoms): 341 s on 16 vCPUs (AMD EPYC).", "r²SCAN+rVV10 potentials and edges of a bulk crystal in our DFT code (5 atoms): 6 s on 16 vCPUs (AMD EPYC).", "HSE06 band edges of a bulk crystal in our DFT code (5 atoms): 7 s on 16 vCPUs (AMD EPYC).", "r²SCAN+rVV10 relaxation of a slab in our DFT code, 3 runs (232 atoms): 3,292 to 5,507 s each on 60 vCPUs (AMD EPYC).", "r²SCAN+rVV10 single point of a slab in our DFT code (232 atoms): 6,706 s on 60 vCPUs (Intel Xeon).", "r²SCAN+rVV10 relaxation of a slab in our DFT code (180 atoms): 121 s on 16 vCPUs (Intel Xeon).", "r²SCAN+rVV10 single point of a slab in our DFT code (180 atoms): 74 s on 60 vCPUs (AMD EPYC).", "r²SCAN+rVV10 relaxation of a slab in our DFT code (52 atoms): 502 s on 16 vCPUs (AMD EPYC).", "r²SCAN+rVV10 single point of a slab in our DFT code (52 atoms): 315 s on 16 vCPUs (AMD EPYC)."]}